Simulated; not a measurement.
{"formula": "TiSbPoO6", "space_group": "P312", "property": "magnetic ground state among collinear orders", "method": {"name": "r²SCAN", "program": "dft", "known_error": "On oxides and halides that come out as metals without a U in our tests, it told rightly whether a magnet has a net moment or is an antiferromagnet in 25 of 44, and gave moments to 32 of 38 that have no magnetic order."}, "notes": ["The moments are spins alone, and a site's is that within a sphere whose radius is about 0.4 of its atom's shortest bond.", "The values with spin–orbit coupling rest on a further run, with no atom moved and the spins started along c. All the others leave it out.", "Nearly all the compounds of Po from which the hull is built are copies of like elements' compounds, so a missing competing phase is likelier than usual.", "Without a U, r²SCAN can turn an insulating oxide or halide with moments into a metal.", "r²SCAN can give a metal moments that are too large, or that the real one lacks, and can choose the wrong order."], "caution": "Some of these results are doubtful; see the notes after them.", "values": {"magnetic_order": "antiferromagnetic", "kind_of_order_is_decided_in_this_method": true, "net_moment_μB_per_formula_unit": 0.0, "site_moments_μB": {"Ti": [0.31, -0.31], "Sb": [0.06, -0.06]}, "with_spin_orbit": {"sizes_of_spin_moments_μB": {"Ti": 0.0}}, "without_it_on_the_same_k_points": {"sizes_of_spin_moments_μB": {"Ti": 0.31}}, "list_of_orders": [{"order": "the ground state's order (spins opposed in all of the Ti–Ti pairs at 4.72 Å)", "energy_meV_per_magnetic_atom": -9.4}, {"order": "parallel spins", "energy_meV_per_magnetic_atom": 0}, {"order": "no moments", "energy_meV_per_magnetic_atom": 8.2}]}, "structure": {"cell": {"a": 5.307, "c": 4.715}, "sites": [["Ti", "1a", 0, 0, 0], ["Sb", "1c", "1/3", "2/3", 0], ["Po", "1f", "2/3", "1/3", 0.5], ["O", "6l", 0.0199, 0.3272, 0.7721]], "relaxed_in": "r²SCAN", "starting_structure": "a guess, made by putting other elements into another crystal's structure, with its cell estimated from like compounds, by learned potentials and a fit to DFT's volumes"}, "ground_state": {"method": "r²SCAN", "program": "dft", "energy_above_hull_meV_per_atom": 151}, "notes_on_the_results": {"notes": ["By their coarse meshes of k-points, the list's energies can be several meV off.", "Spins are opposed in all of the Ti–Ti pairs at 4.71 Å and in none at 5.31 Å. The spins form alternating (001) layers, 4.7 Å apart.", "This is the lowest state found from seven collinear starts. The list's distances and energies, per Ti, are from rougher runs with fewer k-points, on the structure relaxed from parallel spins. With the two compared states relaxed and with the full k-points, this state lies 6.0 meV per Ti below parallel spins.", "Spin–orbit coupling takes the ground state's density of states at the Fermi level from 0.21 to 0.44 per eV per atom.", "The moments vanish in a run with spin–orbit coupling, so the magnetic order that is given may exist only without it."]}}